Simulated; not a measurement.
{"material": "P6₃/mmc NiAs(10-10) on Pbca HfO₂(011)", "family": "metals on semiconductors and insulators", "design": {"substrate": "HfO2 Pbca", "film": "NiAs", "fit": 1}, "method": "One abrupt interface between two stoichiometric slabs in vacuum, at 0 K, with the film strained to the substrate. Indices are on the axes of each space group's standard setting. Each crystal was relaxed beforehand in r²SCAN+rVV10 in VASP. The learned potential PET-MAD ranked its faces and endings, and with D3 chose the arrangement, and but for magnetic metals and some other magnets set the film's thinning and inner displacements and each slab's far face, which DFT holds as they are. r²SCAN+rVV10 in our DFT code (PAW, 480 eV, dipole correction) relaxed up to 6 Å on each side of the interface, and the same atoms of each slab alone, for up to three pairs of endings. The values are those of the pair with the highest work of separation less the cost of its two cuts, which is the potential's less what the bare slabs gain in DFT. Band edges are those of the unstrained bulk crystals in HSE06, plus any spin–orbit shift from r²SCAN in VASP, lined up by the atoms' potentials in each slab's middle, and followed to the interface along any field there.", "check_against_measurements": {"summary": "The barriers were compared with published measurements on 249 pairs, whatever face was measured and with a pair's two barriers related by its measured gap, and were 0.45 eV off for electrons and 0.53 for holes (root mean square), with the largest misses on wide gaps. Their differences between two substrates under one metal beat predicting none, though for electrons only narrowly without the gaps of over 5 eV, but those between two metals on one substrate didn't: they were 0.44 eV off against 0.38, though 70% of those measured at 0.2 eV or more had the right sign. The works were compared with those of 62 pairs, mostly from liquid drops on ceramics or glass and then raised by 28% (the median by which the solid metals' calculated surface energies exceed their liquids' measured surface tensions), and were 0.76 J/m² too high on average, most of all on nitrides, SiC and diamond, and their differences were worse than predicting none (1.04 against 0.54 J/m²). The dipole is unchecked. Where two metals' barriers were calculated to differ by 0.65 eV or more, the measured difference was typically a third of that, so a ranking of metals is the calculation's, and may not hold in real contacts. The 25 electron barriers that were calculated at 0.6 eV or less, with 1.5 eV or more for holes, were 0.5 eV too low on average. About a fifth of the library was added after this comparison: most of its magnets, ordered alloys and semimetals, every crystal of over 24 atoms, and those with Pr, Nd or a noble gas. Eleven electron barriers with those metals, seven of them Cr's, were then 0.77 eV off, or 0.43 without Cr on BN, which was 2.2 eV too low. Three more were stopped unfinished.", "properties": {"electron barrier": {"bar": "missed, with an error in a change of substrate of 0.63 eV, against a bar of 0.40 and 1.31 for predicting no change", "least_change_taken_as_resolved": "0.65 eV"}, "hole barrier": {"bar": "missed, with an error in a change of substrate of 0.80 eV, against a bar of 0.40 and 1.71 for predicting no change", "least_change_taken_as_resolved": "0.8 eV"}}, "failed": {"a barrier's change between two metals on one substrate": "an error of 0.44 eV, against a bar of 0.40 and 0.38 for predicting no change", "work of separation": "an error in a change of 1.04 J/m², against a bar of 0.45 and 0.54 for predicting no change"}}, "known_limit": "Against measurements of liquid metals on crystals with a gap, this method's works of separation did worse than predicting no change. They are those of ideal, clean faces, and can be many times the measured ones, above all on diamond, SiC and nitrides.", "warnings": ["Nothing tests how far the two crystals would react in time, or whether this interface could be grown. Other faces, endings or oxygen contents can give very different values."], "substrate": {"formula": "HfO2", "space_group": "Pbca", "lattice_lengths_A": [5.037, 9.968, 5.214], "face": "(011)", "cells_in_the_ending": 1, "outer_planes_before_relaxing": "HfO, HfO₂ at 0.4 Å, O₃ at 0.8 Å, HfO at 1.2 Å", "on_the_relaxed_bare_face": "each element's outermost atom lies at a depth of 0.0 Å for O and 0.7 Å for Hf", "hse06_gap_eV": 6.01, "r2scan_rvv10_gap_without_spin_orbit_coupling_eV": 4.88, "spin_orbit_coupling_included": true, "bare_ionisation_energy_eV": 7.66, "bare_electron_affinity_eV": 1.66}, "film": {"formula": "NiAs", "space_group": "P6_3/mmc", "lattice_lengths_A": [3.593, 3.593, 4.999], "face": "(10-10)", "cells_in_the_ending": 1, "outer_planes_before_relaxing": "As, Ni₂ at 1.0 Å, As at 2.1 Å", "on_the_relaxed_bare_face": "each element's outermost atom lies at a depth of 0.0 Å for As and 1.0 Å for Ni", "note": "The lattice lengths are the unstrained crystal's, and the bare levels the strained film's.", "bare_work_function_eV": 5.04}, "fit": "3 cells of NiAs(10-10) on 1 of HfO₂(011), with [0001] along [100], in 56.7 Å² and 144 atoms; the film is strained by +4.3% and +0.8% in the plane and −2.3% along its normal", "values": {"electron_barrier_eV": 2.42, "hole_barrier_eV": 3.58, "work_of_separation_J_per_m2": 0.74, "shortest_distance_across_A": 1.86, "interface_dipole_eV": 0.96}, "standard_errors": {}, "definitions": {"electron_barrier_eV": "The substrate's conduction edge less the Fermi level.", "hole_barrier_eV": "The Fermi level less the substrate's valence edge.", "work_of_separation_J_per_m2": "The energy to part the interface into two relaxed slabs, with the film still strained.", "shortest_distance_across_A": "The shortest distance between an atom of the substrate and one of the film.", "interface_dipole_eV": "How far joining raises the film's levels against the substrate's, from where a common vacuum level puts them."}, "search": ["the learned potential PET-MAD, with D3's dispersion, relaxed 32 placings, and has a work of separation of 0.92 J/m² for this one", "HfO₂ ends, before relaxing and in one cell of its face, in HfO, HfO₂ at 0.4 Å, O₃ at 0.8 Å, HfO at 1.2 Å", "NiAs ends, before relaxing and in one cell of its face, in As, Ni₂ at 1.0 Å, As at 2.1 Å"], "other_endings": [], "bonding": "shortest distance across 1.86 Å (As–O, the film's atom first); contacts within 1.17 times their covalent radii and 0.7 Å of both atoms' shortest: As–O 1.8 per nm² at 1.86 Å, As–Hf 3.5 per nm² at 2.75–3.28 Å, Ni–Hf 1.8 per nm² at 3.00 Å", "structure": {"cell_A": [[5.037, 0.0, 0.0], [0.0, 11.249, 0.0], [0.0, 0.0, 44.8]], "symbols": "Hf O Hf O O O O O O Hf O Hf Hf O Hf O O O O O O Hf O Hf Hf O Hf O O O O O O Hf O Hf Hf O Hf O O O O O O Hf O Hf Hf O Hf O O O O O O Hf O Hf Hf O Hf O O O O O O Hf O Hf Hf O Hf O O O O O O Hf O Hf Hf O Hf O O O O O O Hf O Hf As Ni Ni As As Ni Ni As As Ni Ni As As Ni Ni As As Ni Ni As As Ni Ni As As Ni Ni As As Ni Ni As As Ni Ni As As Ni Ni As As Ni Ni As As Ni Ni As", "substrate_atoms": 96, "positions_from_the_learned_potential_A": [[4.28, 10.66, 8.09], [0.53, 0.67, 7.29], [1.38, 4.96, 8.0], [2.39, 6.56, 7.43], [2.56, 3.29, 8.08], [0.1, 3.3, 8.2], [2.68, 9.3, 8.37], [0.12, 8.84, 8.23], [4.64, 5.66, 8.64], [3.68, 7.47, 8.68], [3.07, 0.69, 9.01], [1.3, 1.78, 8.78], [3.85, 3.84, 9.67], [2.06, 5.07, 9.83], [1.35, 9.25, 9.98], [0.37, 11.08, 9.77], [0.03, 7.66, 10.44], [2.56, 7.58, 10.46], [0.06, 2.3, 10.54], [2.56, 2.43, 10.71], [3.1, 10.03, 10.97], [3.75, 0.72, 11.03], [4.47, 5.0, 11.3], [1.21, 6.14, 11.37], [3.83, 8.39, 12.06], [0.64, 9.46, 12.05], [1.23, 2.57, 12.37], [1.88, 4.49, 12.49], [2.51, 0.84, 12.69], [5.02, 0.79, 12.8], [2.51, 6.88, 12.91], [5.02, 6.82, 13.01], [4.37, 3.17, 13.23], [3.75, 5.11, 13.31], [3.18, 9.52, 13.61], [1.29, 10.56, 13.64], [3.75, 1.52, 14.38], [1.86, 2.56, 14.4], [1.29, 6.97, 14.7], [0.66, 8.91, 14.78], [0.01, 5.26, 15.0], [2.53, 5.2, 15.11], [0.01, 0.05, 15.22], [2.53, 11.24, 15.32], [3.18, 7.59, 15.54], [3.81, 9.52, 15.62], [4.37, 2.69, 15.92], [1.23, 3.73, 15.95], [3.81, 5.94, 16.69], [0.66, 6.98, 16.71], [1.23, 0.14, 17.01], [1.86, 2.08, 17.09], [2.51, 9.67, 17.31], [5.02, 9.62, 17.42], [2.51, 4.47, 17.53], [5.02, 4.41, 17.63], [4.37, 0.75, 17.85], [3.75, 2.69, 17.93], [3.18, 7.11, 18.23], [1.29, 8.15, 18.26], [3.75, 10.35, 19.0], [1.86, 0.14, 19.02], [1.29, 4.56, 19.32], [0.66, 6.49, 19.4], [0.01, 2.84, 19.62], [2.53, 2.78, 19.73], [0.01, 8.88, 19.84], [2.55, 8.8, 19.97], [3.14, 5.18, 20.21], [3.82, 7.1, 20.24], [4.4, 0.21, 20.59], [1.21, 1.28, 20.53], [3.79, 3.55, 21.29], [0.59, 4.63, 21.38], [1.28, 8.95, 21.61], [1.92, 10.88, 21.64], [2.53, 7.23, 21.99], [5.03, 7.32, 22.04], [2.47, 2.08, 22.13], [4.99, 2.01, 22.2], [4.62, 9.74, 22.85], [3.69, 0.35, 22.61], [3.07, 4.61, 22.94], [1.28, 5.76, 22.92], [3.79, 7.93, 23.73], [1.94, 8.95, 23.66], [1.27, 2.1, 23.83], [0.55, 3.99, 24.12], [4.89, 0.73, 24.37], [2.32, 0.37, 24.14], [4.99, 6.39, 24.34], [2.53, 6.41, 24.69], [2.85, 2.92, 25.03], [3.88, 4.75, 24.85], [4.45, 8.93, 25.38], [0.83, 10.24, 24.71], [5.01, 1.02, 37.51], [3.8, 2.89, 36.52], [1.19, 2.9, 36.52], [2.5, 4.77, 35.82], [5.01, 2.9, 34.53], [3.75, 4.77, 33.64], [1.25, 4.78, 33.64], [2.5, 2.9, 32.67], [5.02, 1.02, 31.59], [3.71, 2.93, 30.63], [1.19, 2.9, 30.64], [2.4, 4.79, 29.68], [4.88, 2.91, 28.53], [3.69, 0.93, 27.79], [1.19, 1.1, 27.77], [2.51, 2.85, 26.86], [5.01, 4.77, 37.51], [3.8, 6.64, 36.52], [1.19, 6.65, 36.52], [2.5, 8.52, 35.82], [5.01, 6.65, 34.53], [3.75, 8.52, 33.64], [1.25, 8.53, 33.64], [2.5, 6.65, 32.67], [5.02, 4.77, 31.59], [3.77, 6.57, 30.64], [1.25, 6.75, 30.56], [2.73, 8.51, 29.62], [4.92, 6.64, 28.49], [3.65, 4.82, 27.55], [1.13, 4.73, 27.63], [2.29, 6.6, 26.71], [5.01, 8.52, 37.51], [3.8, 10.39, 36.52], [1.19, 10.4, 36.52], [2.5, 1.02, 35.82], [5.01, 10.4, 34.53], [3.75, 1.02, 33.64], [1.25, 1.03, 33.64], [2.5, 10.4, 32.67], [5.02, 8.52, 31.59], [3.78, 10.45, 30.64], [1.26, 10.32, 30.63], [2.43, 1.01, 29.77], [0.05, 10.39, 28.53], [3.76, 8.55, 27.42], [1.26, 8.48, 27.84], [2.33, 10.44, 26.9]], "relaxed_positions_A": [[4.28, 10.66, 8.09], [0.53, 0.67, 7.29], [1.38, 4.96, 8.0], [2.39, 6.56, 7.43], [2.56, 3.29, 8.08], [0.1, 3.3, 8.2], [2.68, 9.3, 8.37], [0.12, 8.84, 8.23], [4.64, 5.66, 8.64], [3.68, 7.47, 8.68], [3.07, 0.69, 9.01], [1.3, 1.78, 8.78], [3.85, 3.84, 9.67], [2.06, 5.07, 9.83], [1.35, 9.25, 9.98], [0.37, 11.08, 9.77], [0.03, 7.66, 10.44], [2.56, 7.58, 10.46], [0.06, 2.3, 10.54], [2.56, 2.43, 10.71], [3.1, 10.03, 10.97], [3.75, 0.72, 11.03], [4.47, 5.0, 11.3], [1.21, 6.14, 11.37], [3.83, 8.39, 12.06], [0.64, 9.46, 12.05], [1.23, 2.57, 12.37], [1.88, 4.49, 12.49], [2.51, 0.84, 12.69], [5.02, 0.79, 12.8], [2.51, 6.88, 12.91], [5.02, 6.82, 13.01], [4.37, 3.17, 13.23], [3.75, 5.11, 13.31], [3.18, 9.52, 13.61], [1.29, 10.56, 13.64], [3.75, 1.52, 14.38], [1.86, 2.56, 14.4], [1.29, 6.97, 14.7], [0.66, 8.91, 14.78], [0.01, 5.26, 15.0], [2.53, 5.2, 15.11], [0.01, 0.05, 15.22], [2.53, 11.24, 15.32], [3.18, 7.59, 15.54], [3.81, 9.52, 15.62], [4.37, 2.69, 15.92], [1.23, 3.73, 15.95], [3.81, 5.94, 16.69], [0.66, 6.98, 16.71], [1.23, 0.14, 17.01], [1.86, 2.08, 17.09], [2.51, 9.67, 17.31], [5.02, 9.62, 17.42], [2.51, 4.47, 17.53], [5.02, 4.41, 17.63], [4.37, 0.75, 17.85], [3.75, 2.69, 17.93], [3.18, 7.11, 18.23], [1.29, 8.15, 18.26], [3.75, 10.35, 19.0], [1.86, 0.14, 19.02], [1.29, 4.56, 19.32], [0.66, 6.49, 19.4], [0.01, 2.84, 19.62], [2.53, 2.78, 19.73], [0.01, 8.88, 19.84], [2.55, 8.81, 19.94], [3.16, 5.18, 20.18], [3.81, 7.11, 20.26], [4.39, 0.22, 20.57], [1.21, 1.28, 20.55], [3.8, 3.54, 21.3], [0.6, 4.61, 21.35], [1.27, 8.95, 21.63], [1.92, 10.88, 21.65], [2.5, 7.24, 21.92], [5.0, 7.31, 22.06], [2.47, 2.07, 22.14], [5.0, 2.01, 22.2], [4.64, 9.78, 22.83], [3.69, 0.36, 22.63], [3.04, 4.52, 22.93], [1.26, 5.79, 22.95], [3.78, 7.94, 23.78], [1.95, 8.99, 23.65], [1.29, 2.15, 23.85], [0.47, 4.01, 24.1], [4.9, 0.78, 24.37], [2.34, 0.4, 24.17], [5.01, 6.41, 24.4], [2.55, 6.4, 24.48], [2.73, 3.02, 25.19], [3.81, 4.82, 24.82], [4.45, 8.98, 25.35], [0.82, 10.26, 24.71], [4.9, 1.06, 37.75], [3.68, 2.93, 36.76], [1.08, 2.94, 36.76], [2.38, 4.81, 36.06], [4.9, 2.94, 34.78], [3.63, 4.81, 33.88], [1.13, 4.82, 33.88], [2.38, 2.94, 32.92], [4.9, 1.06, 31.83], [3.62, 2.92, 30.87], [1.1, 2.94, 30.88], [2.35, 4.82, 29.94], [4.8, 2.92, 28.72], [3.57, 0.98, 27.98], [1.09, 1.09, 27.95], [2.41, 2.91, 27.02], [4.9, 4.81, 37.75], [3.68, 6.68, 36.76], [1.08, 6.69, 36.76], [2.38, 8.56, 36.06], [4.9, 6.69, 34.78], [3.63, 8.56, 33.88], [1.13, 8.57, 33.88], [2.38, 6.69, 32.92], [4.9, 4.81, 31.83], [3.66, 6.65, 30.91], [1.12, 6.74, 30.85], [2.53, 8.55, 29.95], [4.81, 6.66, 28.71], [3.57, 4.83, 27.81], [1.06, 4.77, 27.95], [2.23, 6.64, 27.05], [4.9, 8.56, 37.75], [3.68, 10.43, 36.76], [1.08, 10.44, 36.76], [2.38, 1.06, 36.06], [4.9, 10.44, 34.78], [3.63, 1.06, 33.88], [1.13, 1.07, 33.88], [2.38, 10.44, 32.92], [4.9, 8.56, 31.83], [3.64, 10.49, 30.86], [1.12, 10.39, 30.87], [2.31, 1.06, 29.98], [-0.11, 10.42, 28.71], [3.61, 8.57, 27.82], [1.14, 8.51, 28.11], [2.22, 10.43, 27.07]], "largest_force_eV_per_A": 0.077}, "run_times": ["structure search with the learned potential PET-MAD and D3 (144 atoms): 238 s on 16 vCPUs (Intel Xeon).", "r²SCAN+rVV10 potentials and edges of a bulk crystal in our DFT code (24 atoms): 12 s on 16 vCPUs (Intel Xeon).", "HSE06 band edges of a bulk crystal in our DFT code (24 atoms): 25 s on 60 vCPUs (AMD EPYC).", "r²SCAN+rVV10 relaxation of a slab in our DFT code, 3 runs (48 to 144 atoms): 105 to 2,018 s each on 16 vCPUs (AMD EPYC, Intel Xeon).", "r²SCAN+rVV10 single point of a slab in our DFT code, 3 runs (48 to 144 atoms): 82 to 611 s each on 16 vCPUs (Intel Xeon)."]}